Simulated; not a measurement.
{"property": "how strain changes a point defect's energies", "host": "zinc-blende ZnSe", "formula": "ZnSe", "defect": "Cu on a site of Zn", "symbol": "Cu_Zn", "method": "Plane-wave PAW DFT, in a supercell of 256 sites with one k-point away from Γ, Gaussian smearing of 0.01 eV and no symmetry, at 0 K and without vibrations, dispersion or spin–orbit coupling. Each charge starts from its own lowest site, structure and spin, which a search of many sites, rebonded shapes and random moves had found in r²SCAN and HSE06, without strain. HSE06 relaxed the atoms to 0.005 eV/Å without strain, and to 0.01 at each strain of the series. DD-r²SCAN and r²SCAN each moved the atoms again, without strain. Each method has its own lattice and elastic constants, and its cutoff's middle is 390 eV in HSE06, 450 eV in DD-r²SCAN and 450 eV in r²SCAN. DD-r²SCAN is a dielectric-dependent global hybrid on r²SCAN, whose 15.6% of exact exchange is the inverse of r²SCAN's optical permittivity. G₀W₀ gives only the slope of the host's gap, on r²SCAN's orbitals and lattice and among 6×6×6 k-points. Each relaxed cell was searched for lower electronic states, with an open shell's net spin held. A strained one starts from the unstrained structure and magnetic order, so another form may come lower under strain. Dipoles come from the stress less the perfect supercell's, averaged over the defect's own symmetry. Charged formation energies have Kumagai and Oba's correction, with r²SCAN's static permittivity and its slope in the strain. Their dipoles take the band edge's own slope, in place of the program's estimated offset.", "known_error": "Against measurements, and as a share of their mean size, HSE06 missed the volumes of 12 dopants in Si, Ge, GaAs and diamond by 20% on average, the pressure shifts of 16 levels in Si, Ge, GaAs and InP by 19%, and the traceless dipoles of 6 defects in Si and diamond by 26%, with every clear sign right. Most of those levels' shifts are largely the band's own. No other host was checked, and so no oxide or nitride.", "definitions": "Strain and stress are positive in tension. The conventional cell's a lies along x and its b in the plane of x and y, and tensors are listed as xx, yy, zz, yz, xz and xy. The elastic dipole is minus the formation energy's slope in the strain, with the atoms' chemical potentials fixed. The relaxation volume is that energy's slope in the pressure, where 1 Å³ is 6.24 meV/GPa. It's the crystal's change of volume at a fixed number of sites. An atom's listed neighbours are only its nearest, and may leave out bonds that are over about a tenth longer. A charged defect's values depend on where its electrons go, and have the Fermi level tied to the valence band's top unless they name the conduction band. Where a strain splits either edge, dipoles and slopes take its mean, while the series takes the highest valence state and the lowest conduction one. Under biaxial strain the crystal is a film on the named plane with a free face, and under uniaxial stress a bar along the named direction with free sides, both by linear elasticity. Slopes are for the printed orientation under each equivalent plane or direction. The series takes at each sign the one that lowers the energy most, as if the defect could turn. Each charge is oriented and turned by itself, so the difference of two charges' printed slopes needn't be a level's.", "notes": [], "host_crystal": {"space_group": "F-43m", "a_b_c_Å": {"HSE06": [5.701, 5.701, 5.701], "DD-r²SCAN": [5.664, 5.664, 5.664], "r²SCAN": [5.667, 5.667, 5.667]}, "volume_per_atom_Å3": {"HSE06": 23.16, "DD-r²SCAN": 22.71, "r²SCAN": 22.74}, "bulk_modulus_GPa": {"HSE06": 62, "DD-r²SCAN": 67, "r²SCAN": 65}, "elastic_constants_in_HSE06_GPa": {"C11": 87, "C12": 50, "C44": 40}, "band_gap_eV": {"HSE06": 2.34, "DD-r²SCAN": 2.82, "r²SCAN": 1.88}, "gap_under_pressure_meV_per_GPa": {"HSE06": 72.1, "DD-r²SCAN": 69.9, "r²SCAN": 65.6, "G₀W₀": 77.5}, "dipole_to_add_per_unit_charge_for_the_conduction_band_in_HSE06_eV": [4.5, 4.5, 4.5, 0.0, 0.0, 0.0]}, "states": [{"charge": 0, "net_spin_μB": 1, "structure_in_HSE06": {"point_group_within_0.04_Å": "-42m", "in_words": "One Cu has 4 Se at 2.43 Å, and lies on a site of Zn, which in the perfect crystal has 4 neighbours at a mean 2.47 Å. The largest moments, in μB, are 0.48 on Cu.", "nearest_atoms_Å": ["Cu 0.00 0.00 0.00", "Se 1.43 1.44 1.34", "Se 1.43 -1.43 -1.34", "Se -1.43 1.43 -1.34", "Se -1.43 -1.43 1.34"]}, "Bader_charges_and_volumes_in_HSE06": "Cu +0.61 e and 15.0 Å³; the perfect host's Se -0.86 e and 31.6 Å³; the perfect host's Zn +0.86 e and 14.7 Å³", "elastic_dipole_eV": {"HSE06": [-0.3, -0.3, -3.4, 0.0, 0.0, 0.0], "DD-r²SCAN": [-0.3, -0.3, -3.5, 0.0, 0.0, 0.0], "r²SCAN": [-0.7, -0.7, -3.7, 0.0, 0.0, 0.0]}, "relaxation_volume_Å3": {"HSE06": -3.3, "DD-r²SCAN": -3.2, "r²SCAN": -4.2}, "slopes_of_the_formation_energy": {"meV_per_%_of_biaxial_strain": {"(0 0 1)": {"HSE06": -34, "DD-r²SCAN": -35, "r²SCAN": -29}, "(0 1 0), (1 0 0)": {"HSE06": 33, "DD-r²SCAN": 34, "r²SCAN": 36}}, "meV_per_%_of_strain_under_uniaxial_stress": {"[1 1 0], [1 -1 0]": {"HSE06": -17, "DD-r²SCAN": -18, "r²SCAN": -15}, "[1 0 -1], [0 1 1], [0 1 -1], [1 0 1]": {"HSE06": 17, "DD-r²SCAN": 17, "r²SCAN": 18}}}}, {"charge": -1, "net_spin_μB": 0, "structure_in_HSE06": {"point_group_within_0.04_Å": "-43m", "in_words": "One Cu has 4 Se at 2.44 Å, and lies on a site of Zn, which in the perfect crystal has 4 neighbours at a mean 2.47 Å.", "nearest_atoms_Å": ["Cu 0.00 0.00 0.00", "Se 1.41 1.41 1.41", "Se 1.41 -1.41 -1.41", "Se -1.41 1.41 -1.41", "Se -1.41 -1.41 1.41"]}, "Bader_charges_and_volumes_in_HSE06": "Cu +0.38 e and 15.8 Å³", "elastic_dipole_eV": {"HSE06": [-1.7, -1.7, -1.7, 0.0, 0.0, 0.0], "DD-r²SCAN": [-2.0, -2.0, -2.0, 0.0, 0.0, 0.0], "r²SCAN": [-2.2, -2.2, -2.2, 0.0, 0.0, 0.0]}, "relaxation_volume_Å3": {"HSE06": -4.5, "DD-r²SCAN": -4.8, "r²SCAN": -5.4}, "relaxation_volume_with_the_Fermi_level_at_the_conduction_band_Å3": {"HSE06": -16.0, "DD-r²SCAN": -16.0, "r²SCAN": -15.9}, "slopes_of_the_formation_energy": {"meV_per_%_of_biaxial_strain": {"(0 0 1), (0 1 0), (1 0 0)": {"HSE06": 15, "DD-r²SCAN": 16, "r²SCAN": 18}}, "meV_per_%_of_strain_under_uniaxial_stress": {"[1 1 0], [1 -1 0], [1 0 -1], [0 1 1], [0 1 -1], [1 0 1]": {"HSE06": 7, "DD-r²SCAN": 8, "r²SCAN": 9}}}}], "levels": [{"transition": "(0/-1)", "above_the_valence_band_eV": {"HSE06": 0.66, "DD-r²SCAN": 0.87, "r²SCAN": 0.49}, "growth_of_its_distance_from_the_valence_band_meV_per_GPa": {"HSE06": -7, "DD-r²SCAN": -10, "r²SCAN": -8}, "growth_of_its_distance_from_the_conduction_band_meV_per_GPa": {"HSE06": 79, "DD-r²SCAN": 79, "r²SCAN": 73}}], "agreement_of_the_methods": "Each of the defect's volumes and slopes has 3 methods. Of the 11 that aren't close to zero, they agree on every sign, and their range is a median 17% of the largest size. They agree on the order of the charges' volumes.", "series_in_HSE06": {"hydrostatic_pressure": {"volume_change_%": [-1.5, 0.0, 1.5], "pressure_GPa": [0.97, 0.0, -0.9], "band_gap_eV": [2.405, 2.338, 2.271], "charge_0": {"change_in_formation_energy_meV": [-20, 0, 19], "mean_distance_from_Cu_to_its_4_nearest_Se_Å": [2.42, 2.432, 2.444]}, "charge_-1": {"change_in_formation_energy_meV": [-28, 0, 25], "mean_distance_from_Cu_to_its_4_nearest_Se_Å": [2.424, 2.439, 2.454]}, "(0/-1)_above_the_valence_band_eV": [0.654, 0.661, 0.667]}, "biaxial_strain_on_(0 0 1)_unless_another_is_named": {"strain_%": [-2.0, -1.0, 0.0, 1.0, 2.0], "stress_GPa": [-1.68, -0.82, 0.0, 0.77, 1.49], "volume_change_per_unit_strain": 0.85, "band_gap_eV": [2.349, 2.346, 2.338, 2.247, 2.16], "rise_of_the_valence_top_beyond_its_mean_slope_meV": [60, 28, 0, 51, 98], "what_spin–orbit_coupling_would_add_to_that_rise_meV": [1, 0, 0, -23, -39], "charge_0": {"plane": ["(0 1 0)", "(0 1 0)", null, "(0 0 1)", "(0 0 1)"], "change_in_formation_energy_meV": [-72, -35, 0, -33, -64], "mean_distance_from_Cu_to_its_4_nearest_Se_Å": [2.417, 2.424, 2.432, 2.439, 2.445]}, "charge_-1": {"change_in_formation_energy_meV": [-93, -44, 0, -37, -72], "mean_distance_from_Cu_to_its_4_nearest_Se_Å": [2.423, 2.431, 2.439, 2.447, 2.456]}, "(0/-1)_above_the_valence_band_eV": [0.64, 0.652, 0.661, 0.657, 0.654]}, "uniaxial_stress_along_[1 1 0]_unless_another_is_named": {"strain_%": [-1.0, 0.0, 1.0], "stress_GPa": [-0.81, 0.0, 0.78], "volume_change_per_unit_strain": 0.43, "band_gap_eV": [2.31, 2.338, 2.292], "rise_of_the_valence_top_beyond_its_mean_slope_meV": [45, 0, 26], "what_spin–orbit_coupling_would_add_to_that_rise_meV": [-20, 0, -5], "charge_0": {"direction": ["[1 0 -1]", null, "[1 1 0]"], "change_in_formation_energy_meV": [-25, 0, -17], "mean_distance_from_Cu_to_its_4_nearest_Se_Å": [2.429, 2.432, 2.435]}, "charge_-1": {"change_in_formation_energy_meV": [-53, 0, -19], "mean_distance_from_Cu_to_its_4_nearest_Se_Å": [2.435, 2.439, 2.443]}, "(0/-1)_above_the_valence_band_eV": [0.633, 0.661, 0.659]}}, "run_times": ["HSE06 relaxation and search for lower states of the perfect supercell, in the DFT code (256 atoms): 89 s on one H100.", "HSE06 relaxation and search for lower states, in the DFT code, 2 runs (256 atoms): 114 to 216 s each on one H100.", "HSE06 relaxations and searches for lower states under strain of the perfect supercell, in the DFT code, 5 runs (256 atoms): 170 to 333 s each on one H100.", "HSE06 relaxations and searches for lower states under strain, in the DFT code, 2 runs (256 atoms): 765 to 1,098 s each on one H100.", "DD-r²SCAN relaxation and search for lower states of the perfect supercell, in the DFT code (256 atoms): 132 s on one H100.", "DD-r²SCAN relaxation and search for lower states, in the DFT code, 2 runs (256 atoms): 143 to 206 s each on one H100.", "r²SCAN relaxation and search for lower states of the perfect supercell, in the DFT code (256 atoms): 343 s on 32 vCPUs (Intel Xeon).", "r²SCAN relaxation and search for lower states, in the DFT code, 2 runs (256 atoms): 673 to 1,317 s each on 32 vCPUs (AMD EPYC 9755)."]}